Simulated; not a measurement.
{"property": "how strain changes a point defect's energies", "host": "α-Al2O3", "formula": "Al2O3", "defect": "an interstitial H paired with an interstitial H", "symbol": "H_i–H_i", "method": "Plane-wave PAW DFT, in a supercell of 190 sites with one k-point away from Γ, Gaussian smearing of 0.01 eV and no symmetry, at 0 K and without vibrations, dispersion or spin–orbit coupling. Each charge starts from its own lowest site, structure and spin, which a search of many sites, rebonded shapes and random moves had found in r²SCAN and HSE06, without strain and with an older build. HSE06 relaxed the atoms to 0.005 eV/Å without strain, and to 0.01 at each strain of the series. DD-r²SCAN and r²SCAN each moved the atoms again, without strain. Each method has its own lattice and elastic constants, and its cutoff's middle is 510 eV in HSE06, 570 eV in DD-r²SCAN and 570 eV in r²SCAN. DD-r²SCAN is a dielectric-dependent global hybrid on r²SCAN, whose 32.2% of exact exchange is the inverse of r²SCAN's optical permittivity. G₀W₀ gives only the slope of the host's gap, on r²SCAN's orbitals and lattice and among 4×4×4 k-points. Each relaxed cell was searched for lower electronic states. A strained one starts from the unstrained structure and magnetic order, so another form may come lower under strain. Dipoles come from the stress less the perfect supercell's, averaged over the defect's own symmetry. Charged formation energies have Kumagai and Oba's correction, with r²SCAN's static permittivity and its slope in the strain. Their dipoles take the band edge's own slope, in place of the program's estimated offset.", "known_error": "Against measurements, and as a share of their mean size, HSE06 missed the volumes of 12 dopants in Si, Ge, GaAs and diamond by 20% on average, the pressure shifts of 16 levels in Si, Ge, GaAs and InP by 19%, and the traceless dipoles of 6 defects in Si and diamond by 26%, with every clear sign right. Most of those levels' shifts are largely the band's own. No other host was checked, and so no oxide or nitride.", "definitions": "Strain and stress are positive in tension. The conventional cell's a lies along x and its b in the plane of x and y, and tensors are listed as xx, yy, zz, yz, xz and xy. The elastic dipole is minus the formation energy's slope in the strain, with the atoms' chemical potentials fixed. The relaxation volume is that energy's slope in the pressure, where 1 Å³ is 6.24 meV/GPa. It's the crystal's change of volume at a fixed number of sites. An atom's listed neighbours are only its nearest, and may leave out bonds that are over about a tenth longer. A charged defect's values depend on where its electrons go, and have the Fermi level tied to the valence band's top unless they name the conduction band. Where a strain splits either edge, dipoles and slopes take its mean, while the series takes the highest valence state and the lowest conduction one. Under biaxial strain the crystal is a film on the named plane with a free face, and under uniaxial stress a bar along the named direction with free sides, both by linear elasticity. Slopes are for the printed orientation under each equivalent plane or direction. The series takes at each sign the one that lowers the energy most, as if the defect could turn. Each charge is oriented and turned by itself, so the difference of two charges' printed slopes needn't be a level's. The values hold only for the printed form and its copies under the host's symmetry. Any form on an unlike site or along an unlike bond wasn't strained, though it can lie close in energy and have slopes of the other sign.", "notes": ["By the search it can also take the charge -2 and +3, at which it wasn't strained."], "host_crystal": {"space_group": "R-3c", "a_b_c_Å": {"HSE06": [4.753, 4.753, 12.98], "DD-r²SCAN": [4.719, 4.719, 12.89], "r²SCAN": [4.759, 4.759, 12.996]}, "volume_per_atom_Å3": {"HSE06": 8.46, "DD-r²SCAN": 8.29, "r²SCAN": 8.5}, "bulk_modulus_GPa": {"HSE06": 258, "DD-r²SCAN": 277, "r²SCAN": 255}, "elastic_constants_in_HSE06_GPa": {"C11": 500, "C12": 166, "C13": 121, "C14": 21, "C24": -21, "C33": 503, "C44": 150, "C56": 21, "C66": 167}, "band_gap_eV": {"HSE06": 8.17, "DD-r²SCAN": 10.51, "r²SCAN": 7.15}, "gap_under_pressure_meV_per_GPa": {"HSE06": 51.3, "DD-r²SCAN": 50.2, "r²SCAN": 49.6, "G₀W₀": 56.8}, "dipole_to_add_per_unit_charge_for_the_conduction_band_in_HSE06_eV": [17.6, 17.6, 5.3, 0.0, 0.0, 0.0]}, "states": [{"charge": 2, "net_spin_μB": 0, "structure_in_HSE06": {"point_group_within_0.1_Å": "1", "in_words": "One H lies between the sites, with 1 O at 0.98 Å. A second has the same distances. One Al lies between the sites, with 3 O at 1.80 to 1.82 Å, 3 O at 1.97 to 2.02 Å and 1 Al at 2.49 Å. A site of Al, which in the perfect crystal has 6 neighbours at a mean 1.91 Å, is empty, with 6 O at 1.84 to 2.08 Å from its middle.", "nearest_atoms_Å": ["Al -0.31 0.15 1.46", "H -0.17 -1.17 -0.68", "H 0.76 0.90 -0.66", "O 0.52 1.43 -1.45", "O 0.44 -1.23 -1.45", "O -1.14 -1.27 0.71", "O 1.35 0.08 0.71", "O -1.04 1.64 0.77", "O -1.79 0.18 2.76", "O 0.53 1.41 2.79", "O 0.42 -1.21 2.77", "O -1.79 0.12 -1.56", "Al -0.29 0.13 3.94"]}, "Bader_charges_and_volumes_in_HSE06": "H +0.63 e and 1.2 Å³; H +0.63 e and 1.2 Å³; Al +2.58 e and 3.1 Å³; the perfect host's Al +2.59 e and 3.1 Å³; the perfect host's O -1.72 e and 12.0 Å³", "elastic_dipole_eV": {"HSE06": [4.6, 5.6, 28.0, 1.9, 0.7, -1.0], "DD-r²SCAN": [4.7, 5.6, 28.7, 1.9, 0.7, -1.1], "r²SCAN": [4.8, 5.7, 28.1, 1.8, 0.7, -1.1]}, "relaxation_volume_Å3": {"HSE06": 8.2, "DD-r²SCAN": 7.8, "r²SCAN": 8.4}, "relaxation_volume_with_the_Fermi_level_at_the_conduction_band_Å3": {"HSE06": 24.7, "DD-r²SCAN": 23.9, "r²SCAN": 24.3}, "slopes_of_the_formation_energy": {"meV_per_%_of_biaxial_strain": {"(0 0 1)": {"HSE06": 33, "DD-r²SCAN": 36, "r²SCAN": 28}}, "meV_per_%_of_strain_under_uniaxial_stress": {"[1 0 0]": {"HSE06": 21, "DD-r²SCAN": 22, "r²SCAN": 19}, "[0 1 0]": {"HSE06": -6, "DD-r²SCAN": -6, "r²SCAN": -8}, "[1 1 0]": {"HSE06": 19, "DD-r²SCAN": 21, "r²SCAN": 18}}}}, {"charge": 0, "net_spin_μB": 0, "structure_in_HSE06": {"point_group_within_0.1_Å": "-1", "in_words": "One H lies between the sites, with 1 H at 0.71 Å, 1 O at 1.77 Å, 2 O at 1.93 to 1.96 Å and 2 Al at 1.97 to 1.98 Å. A second has the same distances.", "nearest_atoms_Å": ["H 0.21 -0.28 -0.01", "H -0.22 0.28 0.01", "O 0.94 -1.44 -1.13", "O -0.94 1.44 1.13", "O 1.72 0.10 1.13", "O -1.72 -0.10 -1.13", "Al 0.00 0.00 -1.94", "O -0.77 -1.54 1.13", "Al 0.00 0.00 1.94", "O 0.77 1.54 -1.13"]}, "Bader_charges_and_volumes_in_HSE06": "H -0.04 e and 2.6 Å³; H -0.04 e and 2.6 Å³", "elastic_dipole_eV": {"HSE06": [8.7, 8.6, 5.4, -0.2, 0.3, -0.4], "DD-r²SCAN": [9.2, 9.1, 5.8, -0.1, 0.3, -0.4], "r²SCAN": [8.8, 8.8, 5.5, -0.1, 0.3, -0.4]}, "relaxation_volume_Å3": {"HSE06": 4.7, "DD-r²SCAN": 4.6, "r²SCAN": 4.8}, "slopes_of_the_formation_energy": {"meV_per_%_of_biaxial_strain": {"(0 0 1)": {"HSE06": -147, "DD-r²SCAN": -155, "r²SCAN": -149}}, "meV_per_%_of_strain_under_uniaxial_stress": {"[1 0 0]": {"HSE06": -52, "DD-r²SCAN": -55, "r²SCAN": -53}, "[0 1 0]": {"HSE06": -56, "DD-r²SCAN": -59, "r²SCAN": -57}, "[1 1 0]": {"HSE06": -46, "DD-r²SCAN": -49, "r²SCAN": -48}}}}], "levels": [{"transition": "(+2/0)", "above_the_valence_band_eV": {"HSE06": 4.11, "DD-r²SCAN": 5.15, "r²SCAN": 3.2}, "growth_of_its_distance_from_the_valence_band_meV_per_GPa": {"HSE06": -11, "DD-r²SCAN": -10, "r²SCAN": -11}, "growth_of_its_distance_from_the_conduction_band_meV_per_GPa": {"HSE06": 62, "DD-r²SCAN": 60, "r²SCAN": 61}}], "agreement_of_the_methods": "Each of the defect's volumes and slopes has 3 methods. Of the 12 that aren't close to zero, they agree on every sign, and their range is a median 6% of the largest size. They agree on the order of the charges' volumes.", "series_in_HSE06": {"hydrostatic_pressure": {"volume_change_%": [-1.5, 0.0, 1.5], "pressure_GPa": [3.99, 0.0, -3.74], "band_gap_eV": [8.369, 8.17, 7.973], "charge_+2": {"change_in_formation_energy_meV": [198, 0, -199], "the_same_at_the_conduction_band_meV": [596, 0, -593], "mean_distance_from_H_to_its_1_nearest_O_Å": [0.984, 0.982, 0.982]}, "charge_0": {"change_in_formation_energy_meV": [114, 0, -111], "mean_distance_from_H_to_its_1_nearest_H_Å": [0.713, 0.714, 0.716]}, "(+2/0)_above_the_valence_band_eV": [4.072, 4.114, 4.158]}, "biaxial_strain_on_(0 0 1)": {"strain_%": [-2.0, -1.0, 0.0, 1.0, 2.0], "stress_GPa": [-13.01, -6.29, 0.0, 5.88, 11.37], "volume_change_per_unit_strain": 1.52, "band_gap_eV": [8.594, 8.408, 8.17, 7.843, 7.519], "rise_of_the_valence_top_beyond_its_mean_slope_meV": [222, 88, 0, -2, -6], "charge_+2": {"change_in_formation_energy_meV": [379, 142, 0, 32, 56], "the_same_at_the_conduction_band_meV": [1227, 618, 0, -622, -1246], "mean_distance_from_H_to_its_1_nearest_O_Å": [0.981, 0.982, 0.982, 0.984, 0.984]}, "charge_0": {"change_in_formation_energy_meV": [302, 149, 0, -145, -285], "mean_distance_from_H_to_its_1_nearest_H_Å": [0.707, 0.711, 0.714, 0.718, 0.722]}, "(+2/0)_above_the_valence_band_eV": [4.075, 4.118, 4.114, 4.026, 3.943]}, "uniaxial_stress_along_[1 0 0]_unless_another_is_named": {"strain_%": [-1.0, 0.0, 1.0], "stress_GPa": [-4.3, 0.0, 4.23], "volume_change_per_unit_strain": 0.53, "band_gap_eV": [8.242, 8.17, 8.053], "rise_of_the_valence_top_beyond_its_mean_slope_meV": [40, 0, 0], "charge_+2": {"direction": ["[1 0 0]", null, "[0 1 0]"], "change_in_formation_energy_meV": [60, 0, -6], "the_same_at_the_conduction_band_meV": [204, 0, -240], "mean_distance_from_H_to_its_1_nearest_O_Å": [0.982, 0.982, 0.982]}, "charge_0": {"direction": ["[1 1 0]", null, "[0 1 0]"], "change_in_formation_energy_meV": [47, 0, -56], "mean_distance_from_H_to_its_1_nearest_H_Å": [0.713, 0.714, 0.716]}, "(+2/0)_above_the_valence_band_eV": [4.107, 4.114, 4.089]}}, "run_times": ["HSE06 relaxation and search for lower states of the perfect supercell, in the DFT code (190 atoms): 35 s on one H200.", "HSE06 relaxation and search for lower states, in the DFT code (192 atoms): 31 s on one H200.", "HSE06 relaxations and searches for lower states under strain of the perfect supercell, in the DFT code (190 atoms): 43 s on one H100.", "HSE06 relaxations and searches for lower states under strain of the perfect supercell, in the DFT code, 4 runs (190 atoms): 38 to 74 s each on one H200.", "HSE06 relaxations and searches for lower states under strain, in the DFT code, 2 runs (192 atoms): 163 to 183 s each on one H200.", "HSE06 relaxation and search for lower states, in the DFT code (192 atoms): 33 s on one H100.", "DD-r²SCAN relaxation and search for lower states of the perfect supercell, in the DFT code (190 atoms): 36 s on one H200.", "DD-r²SCAN relaxation and search for lower states, in the DFT code, 2 runs (192 atoms): 36 to 40 s each on one H200.", "r²SCAN relaxation and search for lower states of the perfect supercell, in the DFT code (190 atoms): 118 s on 8 vCPUs (AMD EPYC).", "r²SCAN relaxation and search for lower states, in the DFT code, 2 runs (192 atoms): 81 s each on 8 vCPUs (AMD EPYC)."]}